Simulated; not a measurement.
{"formula": "La2AlSn", "space_group": "Amm2", "property": "a calculation that gave no result", "of": {"calculation": "magnetocrystalline anisotropy", "settings": {"functional": "r2SCAN", "self-consistent": false}}, "method": {"name": "magnetocrystalline anisotropy, for the crystal as relaxed in r²SCAN", "program": "dft"}, "notes": ["The remaining notes are on the crystal's structure and ground state.", "r²SCAN can give a metal moments that are too large, or that the real one lacks, and can choose the wrong order."], "caution": "The crystal's structure or ground state is in some doubt; see the notes after the results.", "structure": {"cell": {"a": 4.398, "b": 4.745, "c": 11.923}, "sites": [["La", "2a", 0, 0, 0], ["La", "2b", 0.5, 0, 0.2834], ["Al", "2a", 0, 0, 0.7173], ["Sn", "2b", 0.5, 0, 0.5715]], "relaxed_in": "r²SCAN", "starting_structure": "a guess, made by putting other elements into another crystal's structure, and relaxing or resizing it with learned potentials"}, "ground_state": {"method": "r²SCAN", "program": "dft", "energy_above_hull_meV_per_atom": 36, "magnetic_order": "ferromagnetic", "kind_of_order_is_decided_in_this_method": false}, "notes_on_the_results": {"notes": ["The anisotropy is not settled, since the spins' response to spin–orbit coupling could not be solved.", "The remaining notes are on the crystal's structure and ground state.", "The magnetic order is undecided, since the lowest states are too close to rank with confidence."]}, "run_times": {"this_calculation": ["r²SCAN single point with force-theorem magnetic anisotropy, stopped by an error (4 atoms, 384 k-points, spin-polarised): 45 s on 16 vCPUs (AMD EPYC)."]}}